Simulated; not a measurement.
{"material": "R-3m Bi(0001) on F-43m ZnS(100)", "family": "metals on semiconductors and insulators", "design": {"substrate": "ZnS", "film": "Bi", "fit": 1}, "method": "One abrupt interface between two stoichiometric slabs in vacuum, at 0 K, with the film strained to the substrate. Indices are on the axes of each space group's standard setting. Each crystal was relaxed beforehand in r²SCAN+rVV10 in VASP. The learned potential PET-MAD ranked its faces and endings, and with D3 chose the arrangement, and but for magnetic metals and some other magnets set the film's thinning and inner displacements and each slab's far face, which DFT holds as they are. r²SCAN+rVV10 in our DFT code (PAW, 480 eV, dipole correction) relaxed up to 6 Å on each side of the interface, and the same atoms of each slab alone, for up to three pairs of endings. The values are those of the pair with the highest work of separation less the cost of its two cuts, which is the potential's less what the bare slabs gain in DFT. Band edges are those of the unstrained bulk crystals in HSE06, plus any spin–orbit shift from r²SCAN in VASP, lined up by the atoms' potentials in each slab's middle, and followed to the interface along any field there.", "check_against_measurements": {"summary": "The barriers were compared with published measurements on 249 pairs, whatever face was measured and with a pair's two barriers related by its measured gap, and were 0.45 eV off for electrons and 0.53 for holes (root mean square), with the largest misses on wide gaps. Their differences between two substrates under one metal beat predicting none, though for electrons only narrowly without the gaps of over 5 eV, but those between two metals on one substrate didn't: they were 0.44 eV off against 0.38, though 70% of those measured at 0.2 eV or more had the right sign. The works were compared with those of 62 pairs, mostly from liquid drops on ceramics or glass and then raised by 28% (the median by which the solid metals' calculated surface energies exceed their liquids' measured surface tensions), and were 0.76 J/m² too high on average, most of all on nitrides, SiC and diamond, and their differences were worse than predicting none (1.04 against 0.54 J/m²). The dipole is unchecked. Where two metals' barriers were calculated to differ by 0.65 eV or more, the measured difference was typically a third of that, so a ranking of metals is the calculation's, and may not hold in real contacts. The 25 electron barriers that were calculated at 0.6 eV or less, with 1.5 eV or more for holes, were 0.5 eV too low on average. About a fifth of the library was added after this comparison: most of its magnets, ordered alloys and semimetals, every crystal of over 24 atoms, and those with Pr, Nd or a noble gas. Eleven electron barriers with those metals, seven of them Cr's, were then 0.77 eV off, or 0.43 without Cr on BN, which was 2.2 eV too low. Three more were stopped unfinished.", "properties": {"electron barrier": {"bar": "missed, with an error in a change of substrate of 0.63 eV, against a bar of 0.40 and 1.31 for predicting no change", "least_change_taken_as_resolved": "0.65 eV"}, "hole barrier": {"bar": "missed, with an error in a change of substrate of 0.80 eV, against a bar of 0.40 and 1.71 for predicting no change", "least_change_taken_as_resolved": "0.8 eV"}}, "failed": {"a barrier's change between two metals on one substrate": "an error of 0.44 eV, against a bar of 0.40 and 0.38 for predicting no change", "work of separation": "an error in a change of 1.04 J/m², against a bar of 0.45 and 0.54 for predicting no change"}}, "known_limit": "Against measurements of liquid metals on crystals with a gap, this method's works of separation did worse than predicting no change. They are those of ideal, clean faces, and can be many times the measured ones, above all on diamond, SiC and nitrides. Our DFT code often warns that a k-mesh, which is shifted off Γ, lacks the crystal's symmetry. For 107 bulk crystals with that warning, the HSE06 gaps were within 0.1 eV of VASP's. Its effect on the slabs is untested.", "warnings": ["Nothing tests how far the two crystals would react in time, or whether this interface could be grown. Other faces, endings or oxygen contents can give very different values."], "caution": "Some of these results are doubtful; see the notes after them.", "substrate": {"formula": "ZnS", "space_group": "F-43m", "lattice_lengths_A": [5.37, 5.37, 5.37], "face": "(100)", "cells_in_the_ending": 2, "outer_planes_before_relaxing": "Zn, S₂ at 1.3 Å, Zn₂ at 2.7 Å", "on_the_relaxed_bare_face": "each element's outermost atom lies at a depth of 0.0 Å for Zn and 0.2 Å for S", "hse06_gap_eV": 3.4, "r2scan_rvv10_gap_without_spin_orbit_coupling_eV": 2.7, "spin_orbit_coupling_included": true, "bare_ionisation_energy_eV": 6.29, "bare_electron_affinity_eV": 2.89}, "film": {"formula": "Bi", "space_group": "R-3m", "lattice_lengths_A": [4.524, 4.524, 12.052], "face": "(0001)", "cells_in_the_ending": 1, "outer_planes_before_relaxing": "Bi, Bi at 1.6 Å", "note": "The lattice lengths are the unstrained crystal's, and the bare levels the strained film's.", "bare_work_function_eV": 4.05}, "fit": "5 cells of Bi(0001) on 6 of ZnS(100), with [10-10] along [01-1], in 86.5 Å² and 114 atoms; the film is strained by +0.7% and −3.1% in the plane and +1.9% along its normal", "values": {"electron_barrier_eV": 1.86, "hole_barrier_eV": 1.54, "work_of_separation_J_per_m2": 0.41, "shortest_distance_across_A": 2.82, "interface_dipole_eV": -0.69}, "standard_errors": {}, "definitions": {"electron_barrier_eV": "The substrate's conduction edge less the Fermi level.", "hole_barrier_eV": "The Fermi level less the substrate's valence edge.", "work_of_separation_J_per_m2": "The energy to part the interface into two relaxed slabs, with the film still strained.", "shortest_distance_across_A": "The shortest distance between an atom of the substrate and one of the film.", "interface_dipole_eV": "How far joining raises the film's levels against the substrate's, from where a common vacuum level puts them."}, "search": ["the learned potential PET-MAD, with D3's dispersion, relaxed 32 placings of 2 pairs of endings, and has a work of separation of 0.43 J/m² for this one", "ZnS(100) is made neutral by a partly filled outer plane, and ends, before relaxing and in 2 cells of its face, in Zn, S₂ at 1.3 Å, Zn₂ at 2.7 Å", "Bi ends, before relaxing and in one cell of its face, in Bi, Bi at 1.6 Å"], "other_endings": ["in the same DFT with ZnS ending in S, Zn₂ at 1.3 Å, S₂ at 2.7 Å, which ranks 0.48 J/m² behind: electron barrier 0.13 eV, hole barrier 3.28 eV, dipole −0.75 eV and work of separation 0.23 J/m², with a bare ionisation energy of 8.09 eV for ZnS and Bi–S nearest across (its joined cell's furthest atom, of Zn, moved 0.44 Å; less sure, for charge in r²SCAN's own bands)"], "bonding": "shortest distance across 2.82 Å (Bi–Zn, the film's atom first); contacts within 1.17 times their covalent radii and 0.7 Å of both atoms' shortest: Bi–Zn 3.5 per nm² at 2.82–2.92 Å", "structure": {"cell_A": [[0.0, 7.595, 0.0], [-11.392, -3.798, 0.0], [0.0, 0.0, 43.2]], "symbols": "Zn S S Zn Zn S S Zn Zn S S Zn Zn S S Zn Zn S S Zn Zn S S Zn Zn S S Zn Zn S S Zn Zn S S Zn Zn S S Zn Zn S S Zn Zn S S Zn Zn S S Zn Zn S S Zn Zn S S Zn Zn S S Zn Zn S S Zn Zn S S Zn Zn S S Zn Zn S S Zn Zn S S Zn Bi Bi Bi Bi Bi Bi Bi Bi Bi Bi Bi Bi Bi Bi Bi Bi Bi Bi Bi Bi Bi Bi Bi Bi Bi Bi Bi Bi Bi Bi", "substrate_atoms": 84, "positions_from_the_learned_potential_A": [[-5.7, 1.9, 6.87], [-7.81, 1.9, 7.07], [-7.39, -1.9, 7.07], [-7.6, 0.0, 8.46], [-7.6, 3.8, 8.46], [-5.7, 3.78, 9.81], [-9.5, 3.82, 9.81], [-5.7, 1.9, 11.17], [-9.49, 1.9, 11.15], [-7.6, 1.9, 12.49], [-7.6, -1.9, 12.49], [-11.39, 3.8, 13.84], [-7.6, 3.8, 13.84], [-5.7, 3.8, 15.18], [-9.49, 3.8, 15.18], [-5.7, 1.9, 16.52], [-9.49, 1.9, 16.52], [-7.6, 1.9, 17.86], [-7.6, -1.9, 17.86], [-11.39, -3.8, 19.22], [-7.59, 3.8, 19.2], [-5.7, 3.79, 20.56], [-9.48, 3.8, 20.55], [-9.5, -1.89, 21.9], [-9.5, 1.89, 21.89], [-7.6, 1.71, 23.27], [-7.59, -1.72, 23.28], [-7.8, 3.79, 23.83], [-9.5, -1.9, 6.87], [-0.21, 1.9, 7.07], [-11.19, 1.9, 7.07], [-0.0, 0.0, 8.46], [-0.0, 3.8, 8.46], [-9.5, -0.01, 9.81], [-1.9, 3.82, 9.81], [-9.49, -1.9, 11.17], [-1.9, 1.9, 11.15], [-0.0, 1.9, 12.49], [0.0, 5.7, 12.49], [-3.8, 3.8, 13.84], [0.0, 3.8, 13.84], [-9.49, 0.0, 15.18], [-1.9, 3.8, 15.18], [-9.49, -1.9, 16.52], [-1.9, 1.9, 16.52], [0.0, 1.9, 17.86], [0.0, 5.7, 17.86], [-3.8, 3.8, 19.21], [-11.39, -0.0, 19.2], [-9.5, -0.0, 20.54], [-1.89, 3.79, 20.54], [-1.88, 5.69, 21.88], [-1.88, 1.91, 21.9], [-11.39, -2.08, 23.26], [-11.39, 2.11, 23.24], [-11.39, 0.02, 23.84], [-1.9, 5.7, 6.87], [-4.01, 5.7, 7.07], [-3.59, 1.9, 7.07], [-3.8, 3.8, 8.46], [-3.8, 0.0, 8.46], [-1.9, -0.01, 9.81], [-5.7, 0.02, 9.81], [-1.9, 5.7, 11.17], [-5.7, -1.9, 11.15], [-3.8, 5.7, 12.49], [-3.8, 1.9, 12.49], [-7.6, -0.0, 13.84], [-3.8, 0.0, 13.84], [-1.9, 0.0, 15.18], [-5.7, 0.0, 15.18], [-1.9, 5.7, 16.52], [-5.7, -1.9, 16.52], [-3.8, 5.7, 17.86], [-3.8, 1.9, 17.86], [-7.58, -0.0, 19.22], [-3.8, 0.0, 19.2], [-1.91, 0.0, 20.55], [-5.68, -0.01, 20.56], [-5.7, 1.89, 21.91], [-5.7, 5.68, 21.91], [-3.79, 5.5, 23.26], [-3.8, 2.08, 23.28], [-3.61, -0.01, 23.8], [-0.01, 1.56, 36.33], [-2.29, 2.79, 34.7], [-2.28, 0.18, 32.12], [-0.0, 1.42, 30.51], [-4.61, -1.24, 27.91], [-2.31, 0.02, 26.38], [-4.56, 1.56, 36.33], [-6.84, 2.79, 34.7], [-6.84, 0.18, 32.12], [-4.56, 1.42, 30.51], [-8.97, -1.21, 27.95], [-6.8, 0.05, 26.18], [-2.29, 5.36, 36.33], [-4.57, -1.01, 34.7], [-4.56, 3.98, 32.12], [-2.28, 5.22, 30.5], [-6.78, 2.55, 27.91], [-4.59, 3.84, 26.19], [-9.12, 1.56, 36.33], [-0.01, 6.59, 34.7], [-0.0, 3.98, 32.12], [-9.12, 1.42, 30.5], [-2.42, 2.59, 27.95], [-0.0, 3.81, 26.59], [-6.84, -2.24, 36.33], [-9.12, -1.01, 34.7], [-9.12, 3.98, 32.12], [-6.83, 5.21, 30.5], [-0.0, 6.44, 27.99], [-9.09, 3.82, 26.39]], "relaxed_positions_A": [[-5.7, 1.9, 6.87], [-7.81, 1.9, 7.07], [-7.39, -1.9, 7.07], [-7.6, 0.0, 8.46], [-7.6, 3.8, 8.46], [-5.7, 3.78, 9.81], [-9.5, 3.82, 9.81], [-5.7, 1.9, 11.17], [-9.49, 1.9, 11.15], [-7.6, 1.9, 12.49], [-7.6, -1.9, 12.49], [-11.39, 3.8, 13.84], [-7.6, 3.8, 13.84], [-5.7, 3.8, 15.18], [-9.49, 3.8, 15.18], [-5.7, 1.9, 16.52], [-9.49, 1.9, 16.52], [-7.6, 1.9, 17.86], [-7.6, -1.9, 17.86], [-11.39, -3.8, 19.21], [-7.59, 3.8, 19.2], [-5.71, 3.79, 20.56], [-9.48, 3.8, 20.54], [-9.51, -1.89, 21.9], [-9.51, 1.9, 21.88], [-7.61, 1.7, 23.27], [-7.59, -1.72, 23.29], [-7.76, 3.79, 23.81], [-9.5, -1.9, 6.87], [-0.21, 1.9, 7.07], [-11.19, 1.9, 7.07], [-0.0, 0.0, 8.46], [-0.0, 3.8, 8.46], [-9.5, -0.01, 9.81], [-1.9, 3.82, 9.81], [-9.49, -1.9, 11.17], [-1.9, 1.9, 11.15], [0.0, 1.9, 12.49], [0.0, 5.7, 12.49], [-3.8, 3.8, 13.84], [0.0, 3.8, 13.84], [-9.49, 0.0, 15.18], [-1.9, 3.8, 15.18], [-9.49, -1.9, 16.52], [-1.9, 1.9, 16.52], [0.0, 1.9, 17.86], [0.0, 5.7, 17.86], [-3.8, 3.8, 19.21], [-11.39, -0.0, 19.2], [-9.5, -0.0, 20.54], [-1.89, 3.79, 20.54], [-1.88, 5.69, 21.88], [-1.88, 1.9, 21.9], [-11.39, -2.09, 23.28], [-11.39, 2.12, 23.26], [-11.39, 0.02, 23.78], [-1.9, 5.7, 6.87], [-4.01, 5.7, 7.07], [-3.59, 1.9, 7.07], [-3.8, 3.8, 8.46], [-3.8, 0.0, 8.46], [-1.9, -0.01, 9.81], [-5.7, 0.02, 9.81], [-1.9, 5.7, 11.17], [-5.7, -1.9, 11.15], [-3.8, 5.7, 12.49], [-3.8, 1.9, 12.49], [-7.6, 0.0, 13.84], [-3.8, 0.0, 13.84], [-1.9, 0.0, 15.18], [-5.7, 0.0, 15.18], [-1.9, 5.7, 16.52], [-5.7, -1.9, 16.52], [-3.8, 5.7, 17.86], [-3.8, 1.9, 17.86], [-7.59, -0.0, 19.21], [-3.8, 0.0, 19.2], [-1.91, 0.01, 20.54], [-5.69, -0.01, 20.56], [-5.7, 1.89, 21.91], [-5.7, 5.69, 21.91], [-3.78, 5.49, 23.27], [-3.8, 2.08, 23.28], [-3.63, -0.01, 23.79], [-0.01, 1.57, 36.31], [-2.29, 2.8, 34.68], [-2.29, 0.19, 32.1], [-0.01, 1.43, 30.47], [-4.6, -1.23, 27.93], [-2.27, 0.02, 26.38], [-4.57, 1.57, 36.31], [-6.85, 2.8, 34.68], [-6.84, 0.19, 32.1], [-4.57, 1.41, 30.48], [-8.96, -1.2, 27.98], [-6.8, 0.06, 26.19], [-2.29, 5.37, 36.31], [-4.57, -1.0, 34.68], [-4.56, 3.99, 32.1], [-2.29, 5.22, 30.47], [-6.79, 2.58, 27.94], [-4.59, 3.86, 26.2], [-9.13, 1.57, 36.31], [-0.01, 6.6, 34.68], [-0.01, 3.99, 32.1], [-9.12, 1.42, 30.47], [-2.43, 2.59, 27.97], [0.0, 3.8, 26.59], [-6.85, -2.23, 36.31], [-9.13, -1.0, 34.68], [-9.12, 3.99, 32.1], [-6.84, 5.21, 30.48], [-0.0, 6.43, 28.05], [-9.12, 3.82, 26.39]], "largest_force_eV_per_A": 0.028}, "notes_on_the_results": {"warnings": ["ZnS's bare levels, and so the dipole, are those of its partly filled plane, and may be far from a real surface's. So may the line-up, where the crystals hardly bond.", "Bi has few states at its Fermi level, which its faces, strain or doping can therefore move, and it's calculated without spin–orbit coupling."]}, "run_times": ["structure search with the learned potential PET-MAD and D3 (114 atoms): 221 s on 16 vCPUs (AMD EPYC).", "r²SCAN+rVV10 potentials and edges of a bulk crystal in our DFT code (2 atoms): 4 s on 16 vCPUs (AMD EPYC).", "HSE06 band edges of a bulk crystal in our DFT code (2 atoms): 9 s on 16 vCPUs (Intel Xeon).", "r²SCAN+rVV10 relaxation of a slab in our DFT code, 5 runs (30 to 114 atoms): 22 to 194 s each on 16 vCPUs (AMD EPYC).", "r²SCAN+rVV10 single point of a slab in our DFT code, 3 runs (84 to 114 atoms): 255 to 420 s each on 60 vCPUs (AMD EPYC, Intel Xeon).", "r²SCAN+rVV10 single point of a slab in our DFT code, 3 runs (30 to 84 atoms): 49 to 158 s each on 16 vCPUs (AMD EPYC)."]}